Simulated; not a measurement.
{"material": "Fm-3m CaF₂(110) on Fddd Sc₂S₃(001)", "family": "junctions of semiconductors and insulators", "design": {"substrate": "Sc2S3", "film": "CaF2", "fit": 1}, "method": "One abrupt interface between two stoichiometric slabs in vacuum, at 0 K, with the film strained to the substrate. Indices are on the axes of each space group's standard setting. Each crystal was relaxed beforehand in r²SCAN+rVV10 in VASP. The learned potential PET-MAD ranked its faces and endings, and with D3 chose the arrangement, and but for magnetic metals and some other magnets set the film's thinning and inner displacements and each slab's far face, which DFT holds as they are. r²SCAN+rVV10 in our DFT code (PAW, 480 eV, dipole correction) relaxed up to 6 Å on each side of the interface, and the same atoms of each slab alone, for up to three pairs of endings. The values are those of the pair with the highest work of separation less the cost of its two cuts, which is the potential's less what the bare slabs gain in DFT. Band edges are those of the unstrained bulk crystals in HSE06, plus any spin–orbit shift from r²SCAN in VASP, lined up by the atoms' potentials in each slab's middle, and followed to the interface along any field there.", "check_against_measurements": {"summary": "The valence offsets were compared with published measurements on 103 pairs, whatever face was measured, and the conduction offsets on 40, many of them derived from measured gaps. They were 0.91 and 0.93 eV off (root mean square). Half of the valence offsets were within 0.38 eV, but 19 missed by over 1 eV, and the worst by 3.9 eV. Sorted afterwards, those with a face that is said to be made neutral by a partly filled plane, or with a warning of a field, did no better than predicting no change, and those with a gap of over 6 eV were about 1.2 eV off. The work and the dipole are unchecked. About a fifth of the library was added after this comparison: most of its magnets, ordered alloys and semimetals, every crystal of over 24 atoms, and those with Pr, Nd or a noble gas.", "properties": {"valence offset": {"bar": "missed, with a mean error in a change of 0.92 eV, against a bar of 0.35 and 1.76 for predicting no change", "least_change_taken_as_resolved": "0.95 eV"}, "conduction offset": {"bar": "missed, with a mean error in a change of 0.70 eV, against a bar of 0.35 and 1.42 for predicting no change", "least_change_taken_as_resolved": "0.95 eV"}}}, "known_limit": "Our DFT code often warns that a k-mesh, which is shifted off Γ, lacks the crystal's symmetry. For 107 bulk crystals with that warning, the HSE06 gaps were within 0.1 eV of VASP's. Its effect on the slabs is untested.", "warnings": ["Nothing tests how far the two crystals would react in time, or whether this interface could be grown. Other faces, endings or oxygen contents can give very different values."], "substrate": {"formula": "Sc2S3", "space_group": "Fddd", "lattice_lengths_A": [7.385, 10.382, 22.053], "face": "(001)", "cells_in_the_ending": 1, "outer_planes_before_relaxing": "ScS₂, Sc₂S₂ at 1.8 Å", "on_the_relaxed_bare_face": "each element's outermost atom lies at a depth of 0.0 Å for S and 0.3 Å for Sc", "hse06_gap_eV": 1.93, "r2scan_rvv10_gap_without_spin_orbit_coupling_eV": 1.31, "spin_orbit_coupling_included": false, "bare_ionisation_energy_eV": 6.01, "bare_electron_affinity_eV": 4.08}, "film": {"formula": "CaF2", "space_group": "Fm-3m", "lattice_lengths_A": [5.427, 5.427, 5.427], "face": "(110)", "cells_in_the_ending": 1, "outer_planes_before_relaxing": "CaF₂, CaF₂ at 1.9 Å", "on_the_relaxed_bare_face": "each element's outermost atom lies at a depth of 0.0 Å for F and 0.2 Å for Ca", "note": "The lattice lengths are the unstrained crystal's, and the bare levels the strained film's.", "hse06_gap_eV": 9.49, "r2scan_rvv10_gap_without_spin_orbit_coupling_eV": 7.94, "spin_orbit_coupling_included": false, "bare_ionisation_energy_eV": 8.73, "bare_electron_affinity_eV": -0.76}, "fit": "2 cells of CaF₂(110) on 1 of Sc₂S₃(001), with [1-12] along [110], in 38.3 Å² and 100 atoms; the film is strained by −3.8% and −4.3% in the plane and +3.6% along its normal", "values": {"valence_offset_eV": -5.6, "conduction_offset_eV": 1.96, "work_of_separation_J_per_m2": 0.85, "shortest_distance_across_A": 2.14, "interface_dipole_eV": -2.88, "alignment": "straddling (type I), with the lower conduction edge in Sc₂S₃ and the higher valence edge in Sc₂S₃"}, "standard_errors": {}, "definitions": {"valence_offset_eV": "The film's valence edge less the substrate's.", "conduction_offset_eV": "The film's conduction edge less the substrate's.", "work_of_separation_J_per_m2": "The energy to part the interface into two relaxed slabs, with the film still strained.", "shortest_distance_across_A": "The shortest distance between an atom of the substrate and one of the film.", "interface_dipole_eV": "How far joining raises the film's levels against the substrate's, from where a common vacuum level puts them."}, "search": ["the learned potential PET-MAD, with D3's dispersion, relaxed 32 placings, and has a work of separation of 1.11 J/m² for this one", "Sc₂S₃ ends, before relaxing and in one cell of its face, in ScS₂, Sc₂S₂ at 1.8 Å", "CaF₂ ends, before relaxing and in one cell of its face, in CaF₂, CaF₂ at 1.9 Å"], "other_endings": [], "bonding": "shortest distance across 2.14 Å (F–Sc, the film's atom first); contacts within 1.17 times their covalent radii and 0.7 Å of both atoms' shortest: F–Sc 5.2 per nm² at 2.14–2.15 Å, Ca–S 5.2 per nm² at 2.68–2.85 Å", "structure": {"cell_A": [[6.371, 0.0, 0.0], [2.09, 6.018, 0.0], [0.0, 0.0, 56.0]], "symbols": "Sc S S Sc S S Sc S S Sc Sc S S Sc S S Sc S S Sc Sc S S Sc S S Sc S S Sc Sc S S Sc S S Sc S S Sc Ca F F Ca F F Ca F F Ca F F Ca F F Ca F F Ca F F Ca F F Ca F F Ca F F Ca F F Ca F F Ca F F Ca F F Ca F F Ca F F Ca F F Ca F F Ca F F Ca F F", "substrate_atoms": 40, "positions_from_the_learned_potential_A": [[4.23, 3.01, 7.84], [6.2, 4.43, 7.58], [2.26, 1.59, 7.58], [7.41, 3.01, 9.32], [5.28, 1.5, 9.45], [3.17, 4.52, 9.45], [3.18, 0.0, 9.35], [2.13, 1.57, 11.18], [6.33, 4.45, 11.18], [4.23, 3.01, 11.3], [7.42, 3.01, 13.06], [3.16, 4.45, 13.12], [5.3, 1.57, 13.12], [6.37, 0.0, 14.85], [6.38, 4.47, 14.9], [2.08, 1.55, 14.9], [4.23, 3.01, 14.96], [5.36, 1.48, 16.69], [3.1, 4.54, 16.69], [7.42, 3.01, 16.75], [6.37, 0.0, 18.57], [2.05, 1.53, 18.63], [6.41, 4.49, 18.63], [3.19, 0.0, 20.36], [3.13, 4.56, 20.42], [5.33, 1.46, 20.42], [1.04, 3.01, 20.47], [6.34, 4.58, 22.2], [2.12, 1.44, 22.2], [6.37, 0.0, 22.26], [3.19, 0.0, 24.11], [5.29, 1.44, 24.1], [3.18, 4.57, 24.09], [4.22, 3.03, 25.9], [2.16, 1.47, 25.92], [6.3, 4.54, 25.92], [2.1, 5.99, 25.94], [3.19, 4.51, 27.67], [5.24, 1.48, 27.62], [3.2, 0.01, 27.76], [3.13, 2.21, 48.24], [5.25, 1.45, 48.41], [5.25, 5.98, 48.42], [4.18, 5.22, 46.47], [2.1, 1.48, 46.38], [4.17, 2.95, 46.38], [3.13, 2.22, 44.39], [5.29, 1.48, 44.42], [5.21, 5.96, 44.42], [4.18, 5.23, 42.42], [2.1, 1.48, 42.42], [4.17, 2.95, 42.42], [3.13, 2.22, 40.44], [5.28, 1.48, 40.44], [5.21, 5.96, 40.44], [4.18, 5.23, 38.45], [2.1, 1.48, 38.45], [4.17, 2.95, 38.45], [3.13, 2.22, 36.46], [5.28, 1.48, 36.46], [5.21, 5.96, 36.46], [4.18, 5.23, 34.49], [2.08, 1.5, 34.3], [4.15, 2.97, 34.51], [3.26, 2.25, 32.44], [5.4, 1.56, 32.64], [5.27, 6.0, 32.12], [3.96, 5.06, 30.44], [2.19, 1.03, 29.29], [4.37, 2.89, 30.6], [7.36, 5.22, 48.24], [3.11, 4.46, 48.41], [7.39, 2.97, 48.42], [6.32, 2.21, 46.47], [6.33, 4.49, 46.38], [8.4, 5.96, 46.38], [7.36, 5.22, 44.39], [3.15, 4.49, 44.42], [7.35, 2.95, 44.42], [6.32, 2.22, 42.42], [6.33, 4.49, 42.42], [8.4, 5.96, 42.42], [7.36, 5.23, 40.44], [3.14, 4.49, 40.44], [7.35, 2.95, 40.44], [6.32, 2.22, 38.45], [6.33, 4.49, 38.45], [8.4, 5.96, 38.45], [7.36, 5.23, 36.46], [3.14, 4.49, 36.46], [7.35, 2.95, 36.46], [6.29, 2.2, 34.56], [6.34, 4.46, 34.3], [8.4, 5.94, 34.51], [7.43, 5.33, 32.44], [3.19, 4.52, 32.56], [1.21, 3.11, 31.68], [6.45, 2.3, 29.93], [5.93, 4.76, 29.3], [6.32, 0.14, 30.6]], "relaxed_positions_A": [[4.23, 3.01, 7.84], [6.2, 4.43, 7.58], [2.26, 1.59, 7.58], [7.41, 3.01, 9.32], [5.28, 1.5, 9.45], [3.17, 4.52, 9.45], [3.18, 0.0, 9.35], [2.13, 1.57, 11.18], [6.33, 4.45, 11.18], [4.23, 3.01, 11.3], [7.42, 3.01, 13.06], [3.16, 4.45, 13.12], [5.3, 1.57, 13.12], [6.37, 0.0, 14.85], [6.38, 4.47, 14.9], [2.08, 1.55, 14.9], [4.23, 3.01, 14.96], [5.36, 1.48, 16.69], [3.1, 4.54, 16.69], [7.42, 3.01, 16.75], [6.37, 0.0, 18.57], [2.05, 1.53, 18.63], [6.41, 4.49, 18.63], [3.19, 0.0, 20.36], [3.13, 4.56, 20.42], [5.33, 1.46, 20.42], [1.04, 3.01, 20.47], [6.34, 4.58, 22.2], [2.12, 1.44, 22.2], [6.37, 0.0, 22.26], [3.2, 0.0, 24.08], [5.29, 1.44, 24.13], [3.18, 4.57, 24.12], [4.22, 3.03, 25.9], [2.16, 1.46, 25.94], [6.3, 4.55, 25.94], [2.11, 5.99, 25.95], [3.21, 4.52, 27.72], [5.24, 1.48, 27.63], [3.22, 0.02, 27.77], [3.15, 2.22, 48.17], [5.26, 1.46, 48.35], [5.26, 5.99, 48.36], [4.19, 5.23, 46.41], [2.11, 1.48, 46.31], [4.18, 2.96, 46.31], [3.14, 2.22, 44.33], [5.3, 1.49, 44.35], [5.22, 5.96, 44.35], [4.19, 5.23, 42.36], [2.11, 1.49, 42.36], [4.18, 2.96, 42.36], [3.14, 2.22, 40.37], [5.3, 1.49, 40.37], [5.22, 5.97, 40.37], [4.19, 5.23, 38.38], [2.11, 1.49, 38.38], [4.18, 2.96, 38.38], [3.14, 2.22, 36.39], [5.3, 1.49, 36.39], [5.22, 5.97, 36.39], [4.2, 5.24, 34.38], [2.1, 1.52, 34.29], [4.16, 2.99, 34.48], [3.22, 2.22, 32.37], [5.27, 1.47, 32.7], [5.2, 5.95, 32.17], [3.95, 5.06, 30.41], [2.24, 1.05, 29.37], [4.45, 2.91, 30.66], [7.38, 5.23, 48.17], [3.12, 4.47, 48.35], [7.4, 2.98, 48.36], [6.33, 2.22, 46.41], [6.34, 4.49, 46.31], [8.41, 5.97, 46.31], [7.38, 5.23, 44.33], [3.16, 4.5, 44.35], [7.36, 2.96, 44.35], [6.33, 2.22, 42.36], [6.34, 4.5, 42.36], [8.41, 5.97, 42.36], [7.37, 5.23, 40.37], [3.16, 4.5, 40.37], [7.36, 2.96, 40.37], [6.33, 2.22, 38.38], [6.34, 4.5, 38.38], [8.41, 5.97, 38.38], [7.37, 5.23, 36.39], [3.16, 4.5, 36.39], [7.36, 2.96, 36.39], [6.31, 2.21, 34.46], [6.37, 4.47, 34.29], [8.44, 5.94, 34.49], [7.39, 5.3, 32.37], [3.13, 4.48, 32.52], [1.11, 3.04, 31.77], [6.49, 2.33, 29.85], [5.97, 4.78, 29.38], [6.36, 0.21, 30.66]], "largest_force_eV_per_A": 0.056}, "notes_on_the_results": {"warnings": ["In the slab of CaF₂, the elements' potentials have shifted from the bulk's by amounts that differ by 0.38 eV, and their mean places its edges."]}, "run_times": ["structure search with the learned potential PET-MAD and D3 (100 atoms): 250 s on 16 vCPUs (AMD EPYC).", "r²SCAN+rVV10 potentials and edges of a bulk crystal in our DFT code, 2 runs (3 to 20 atoms): 6 to 9 s each on 16 vCPUs (AMD EPYC, Intel Xeon).", "HSE06 band edges of a bulk crystal in our DFT code (20 atoms): 10 s on 60 vCPUs (AMD EPYC).", "HSE06 band edges of a bulk crystal in our DFT code (3 atoms): 5 s on 16 vCPUs (Intel Xeon).", "r²SCAN+rVV10 relaxation of a slab in our DFT code, 3 runs (40 to 100 atoms): 21 to 512 s each on 16 vCPUs (AMD EPYC, Intel Xeon).", "r²SCAN+rVV10 single point of a slab in our DFT code, 3 runs (40 to 100 atoms): 25 to 88 s each on 16 vCPUs (AMD EPYC)."]}